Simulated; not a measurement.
{"material": "Pm-3m LaPd₃(111) on P-6m2 InSe(0001)", "family": "metals on semiconductors and insulators", "design": {"substrate": "InSe P-6m2", "film": "LaPd3", "fit": 1}, "method": "One abrupt interface between two stoichiometric slabs in vacuum, at 0 K, with the film strained to the substrate. Indices are on the axes of each space group's standard setting. Each crystal was relaxed beforehand in r²SCAN+rVV10 in VASP. The learned potential PET-MAD ranked its faces and endings, and with D3 chose the arrangement, and but for magnetic metals and some other magnets set the film's thinning and inner displacements and each slab's far face, which DFT holds as they are. r²SCAN+rVV10 in our DFT code (PAW, 480 eV, dipole correction) relaxed up to 6 Å on each side of the interface, and the same atoms of each slab alone, for up to three pairs of endings. The values are those of the pair with the highest work of separation less the cost of its two cuts, which is the potential's less what the bare slabs gain in DFT. Band edges are those of the unstrained bulk crystals in HSE06, plus any spin–orbit shift from r²SCAN in VASP, lined up by the atoms' potentials in each slab's middle, and followed to the interface along any field there.", "check_against_measurements": {"summary": "The barriers were compared with published measurements on 249 pairs, whatever face was measured and with a pair's two barriers related by its measured gap, and were 0.45 eV off for electrons and 0.53 for holes (root mean square), with the largest misses on wide gaps. Their differences between two substrates under one metal beat predicting none, though for electrons only narrowly without the gaps of over 5 eV, but those between two metals on one substrate didn't: they were 0.44 eV off against 0.38, though 70% of those measured at 0.2 eV or more had the right sign. The works were compared with those of 62 pairs, mostly from liquid drops on ceramics or glass and then raised by 28% (the median by which the solid metals' calculated surface energies exceed their liquids' measured surface tensions), and were 0.76 J/m² too high on average, most of all on nitrides, SiC and diamond, and their differences were worse than predicting none (1.04 against 0.54 J/m²). The dipole is unchecked. Where two metals' barriers were calculated to differ by 0.65 eV or more, the measured difference was typically a third of that, so a ranking of metals is the calculation's, and may not hold in real contacts. The 25 electron barriers that were calculated at 0.6 eV or less, with 1.5 eV or more for holes, were 0.5 eV too low on average. About a fifth of the library was added after this comparison: most of its magnets, ordered alloys and semimetals, every crystal of over 24 atoms, and those with Pr, Nd or a noble gas. Eleven electron barriers with those metals, seven of them Cr's, were then 0.77 eV off, or 0.43 without Cr on BN, which was 2.2 eV too low. Three more were stopped unfinished.", "properties": {"electron barrier": {"bar": "missed, with an error in a change of substrate of 0.63 eV, against a bar of 0.40 and 1.31 for predicting no change", "least_change_taken_as_resolved": "0.65 eV"}, "hole barrier": {"bar": "missed, with an error in a change of substrate of 0.80 eV, against a bar of 0.40 and 1.71 for predicting no change", "least_change_taken_as_resolved": "0.8 eV"}}, "failed": {"a barrier's change between two metals on one substrate": "an error of 0.44 eV, against a bar of 0.40 and 0.38 for predicting no change", "work of separation": "an error in a change of 1.04 J/m², against a bar of 0.45 and 0.54 for predicting no change"}}, "known_limit": "Against measurements of liquid metals on crystals with a gap, this method's works of separation did worse than predicting no change. They are those of ideal, clean faces, and can be many times the measured ones, above all on diamond, SiC and nitrides.", "warnings": ["Nothing tests how far the two crystals would react in time, or whether this interface could be grown. Other faces, endings or oxygen contents can give very different values."], "caution": "Some of these results are doubtful; see the notes after them.", "substrate": {"formula": "InSe", "space_group": "P-6m2", "lattice_lengths_A": [4.026, 4.026, 16.891], "face": "(0001)", "cells_in_the_ending": 1, "outer_planes_before_relaxing": "Se, In at 1.3 Å", "on_the_relaxed_bare_face": "each element's outermost atom lies at a depth of 0.0 Å for Se and 1.3 Å for In", "hse06_gap_eV": 1.1, "r2scan_rvv10_gap_without_spin_orbit_coupling_eV": 0.79, "spin_orbit_coupling_included": true, "bare_ionisation_energy_eV": 5.66, "bare_electron_affinity_eV": 4.56}, "film": {"formula": "LaPd3", "space_group": "Pm-3m", "lattice_lengths_A": [4.184, 4.184, 4.184], "face": "(111)", "cells_in_the_ending": 1, "outer_planes_before_relaxing": "LaPd₃, LaPd₃ at 2.4 Å", "on_the_relaxed_bare_face": "each element's outermost atom lies at a depth of 0.0 Å for La and 0.2 Å for Pd", "note": "The lattice lengths are the unstrained crystal's, and the bare levels the strained film's.", "bare_work_function_eV": 3.7}, "fit": "3 cells of LaPd₃(111) on 7 of InSe(0001), with [11-2] along [5-4-10], in 98.3 Å² and 172 atoms; the film is strained by +3.9% and +3.9% in the plane and −3.4% along its normal", "values": {"electron_barrier_eV": 0.32, "hole_barrier_eV": 0.78, "work_of_separation_J_per_m2": 1.13, "shortest_distance_across_A": 2.42, "interface_dipole_eV": -1.18}, "standard_errors": {}, "definitions": {"electron_barrier_eV": "The substrate's conduction edge less the Fermi level.", "hole_barrier_eV": "The Fermi level less the substrate's valence edge.", "work_of_separation_J_per_m2": "The energy to part the interface into two relaxed slabs, with the film still strained.", "shortest_distance_across_A": "The shortest distance between an atom of the substrate and one of the film.", "interface_dipole_eV": "How far joining raises the film's levels against the substrate's, from where a common vacuum level puts them."}, "search": ["the learned potential PET-MAD, with D3's dispersion, relaxed 32 placings, and has a work of separation of 1.12 J/m² for this one", "InSe ends, before relaxing and in one cell of its face, in Se, In at 1.3 Å", "LaPd₃ ends, before relaxing and in one cell of its face, in LaPd₃, LaPd₃ at 2.4 Å"], "other_endings": [], "bonding": "shortest distance across 2.42 Å (Pd–Se, the film's atom first); contacts within 1.17 times their covalent radii and 0.7 Å of both atoms' shortest: Pd–Se 8.1 per nm² at 2.42–2.82 Å, La–Se 4.1 per nm² at 2.99–3.25 Å, La–In 2.0 per nm² at 3.70–3.72 Å", "structure": {"cell_A": [[-2.013, 10.46, 0.0], [-8.052, -6.973, 0.0], [0.0, 0.0, 56.0]], "symbols": "Se In In Se Se In In Se Se In In Se Se In In Se Se In In Se Se In In Se Se In In Se Se In In Se Se In In Se Se In In Se Se In In Se Se In In Se Se In In Se Se In In Se Se In In Se Se In In Se Se In In Se Se In In Se Se In In Se Se In In Se Se In In Se Se In In Se Se In In Se Se In In Se Se In In Se Se In In Se Se In In Se Se In In Se La Pd Pd Pd La Pd Pd Pd La Pd Pd Pd La Pd Pd Pd La Pd Pd Pd La Pd Pd Pd La Pd Pd Pd La Pd Pd Pd La Pd Pd Pd La Pd Pd Pd La Pd Pd Pd La Pd Pd Pd La Pd Pd Pd La Pd Pd Pd La Pd Pd Pd", "substrate_atoms": 112, "positions_from_the_learned_potential_A": [[-6.03, -3.48, 6.72], [-6.03, -1.16, 7.99], [-6.04, -1.16, 10.78], [-6.04, -3.49, 12.05], [-4.03, -2.32, 15.17], [-6.04, -3.49, 16.44], [-6.04, -3.49, 19.23], [-4.03, -2.32, 20.5], [-6.04, -3.49, 23.62], [-6.04, -1.16, 24.89], [-6.04, -1.16, 27.67], [-6.04, -3.49, 28.94], [-4.03, -2.32, 32.06], [-6.06, -3.5, 33.28], [-6.16, -3.63, 36.06], [-3.98, -2.37, 36.96], [-8.05, 0.01, 6.72], [-8.05, 2.33, 7.99], [-8.05, 2.32, 10.78], [-8.05, -0.0, 12.05], [-6.04, 1.16, 15.17], [-8.05, -0.0, 16.44], [-8.05, -0.0, 19.23], [-6.04, 1.16, 20.5], [-8.05, -0.0, 23.62], [-8.05, 2.32, 24.89], [-8.05, 2.32, 27.67], [-8.05, -0.0, 28.94], [-6.04, 1.16, 32.06], [-8.06, 0.0, 33.35], [-8.0, -0.02, 36.22], [-5.97, 1.08, 37.68], [-4.02, 0.01, 6.72], [-4.02, 2.33, 7.99], [-4.03, 2.32, 10.78], [-4.03, -0.0, 12.05], [-2.01, 1.16, 15.17], [-4.03, -0.0, 16.44], [-4.03, -0.0, 19.23], [-2.01, 1.16, 20.5], [-4.03, -0.0, 23.62], [-4.03, 2.32, 24.89], [-4.03, 2.32, 27.67], [-4.03, -0.0, 28.94], [-2.01, 1.16, 32.06], [-4.04, 0.02, 33.29], [-3.99, 0.15, 36.07], [-1.99, 1.11, 37.6], [-6.03, 3.49, 6.72], [-6.03, 5.82, 7.99], [-6.04, 5.81, 10.78], [-6.04, 3.49, 12.05], [-4.03, 4.65, 15.17], [-6.04, 3.49, 16.44], [-6.04, 3.49, 19.23], [-4.03, 4.65, 20.5], [-6.04, 3.49, 23.62], [-6.04, 5.81, 24.89], [-6.04, 5.81, 27.67], [-6.04, 3.49, 28.94], [-4.03, 4.65, 32.06], [-6.04, 3.49, 33.35], [-6.0, 3.42, 36.21], [-3.97, 4.63, 37.58], [-8.05, -6.97, 6.72], [-8.05, -4.64, 7.99], [-8.05, -4.65, 10.78], [0.0, 0.0, 12.05], [-8.05, 4.65, 15.17], [0.0, 0.0, 16.44], [0.0, 0.0, 19.23], [-8.05, 4.65, 20.5], [0.0, 0.0, 23.62], [-8.05, -4.65, 24.89], [-8.05, -4.65, 27.67], [0.0, 0.0, 28.94], [-8.05, 4.65, 32.06], [-0.0, 0.0, 33.35], [-10.0, 3.44, 36.21], [-7.97, 4.64, 37.65], [-2.01, 3.49, 6.72], [-2.01, 5.82, 7.99], [-2.01, 5.81, 10.78], [-2.01, 3.49, 12.05], [-8.05, -2.32, 15.17], [-2.01, 3.49, 16.44], [-2.01, 3.49, 19.23], [-8.05, -2.32, 20.5], [-2.01, 3.49, 23.62], [-2.01, 5.81, 24.89], [-2.01, 5.81, 27.67], [-2.01, 3.49, 28.94], [-8.05, -2.32, 32.06], [-2.01, 3.49, 33.29], [-1.96, 3.43, 36.11], [-8.0, -2.39, 37.59], [-4.02, 6.98, 6.72], [-2.01, -1.16, 7.99], [-2.01, -1.16, 10.78], [-4.03, 6.97, 12.05], [-2.01, 8.14, 15.17], [-4.03, 6.97, 16.44], [-4.03, 6.97, 19.23], [-2.01, 8.14, 20.5], [-4.03, 6.97, 23.62], [-2.01, -1.16, 24.89], [-2.01, -1.16, 27.67], [-4.03, 6.97, 28.94], [-2.01, 8.14, 32.06], [-4.0, 6.97, 33.28], [-3.82, 6.83, 36.06], [-2.03, 8.09, 37.65], [-6.7, -4.71, 49.28], [-2.63, -1.2, 49.11], [-9.77, 2.86, 49.11], [-1.65, 1.62, 49.11], [-2.0, 3.41, 46.9], [-7.98, -5.83, 46.88], [-3.08, 0.53, 46.88], [-7.02, -3.05, 46.88], [-1.33, -0.08, 44.57], [-5.36, -3.56, 44.57], [-8.38, -4.14, 44.57], [-8.38, 3.99, 44.57], [-6.71, -4.72, 42.25], [-2.69, -1.27, 42.27], [-9.66, 2.81, 42.27], [-1.67, 1.73, 42.27], [-2.0, 3.43, 39.89], [-8.11, -5.96, 40.03], [-6.99, 5.14, 40.01], [-7.04, -2.78, 40.02], [-2.67, 6.91, 49.28], [-6.66, 3.45, 49.11], [-3.73, 4.02, 49.11], [-5.68, 6.27, 49.11], [-4.02, -2.4, 46.9], [-3.96, 5.79, 46.88], [-7.1, 5.18, 46.88], [-2.99, 8.57, 46.88], [-5.36, 4.57, 44.57], [-9.38, 1.09, 44.57], [-4.35, 7.48, 44.57], [-2.34, 5.15, 44.57], [-2.68, 6.89, 42.25], [-6.74, 3.38, 42.27], [-3.63, 3.96, 42.27], [-5.71, 6.35, 42.27], [-4.01, -2.39, 39.94], [-4.18, 5.63, 40.02], [-8.94, -0.67, 40.03], [-3.02, 8.69, 40.01], [-4.69, 1.1, 49.28], [-8.67, -2.36, 49.11], [-5.75, -1.79, 49.11], [-7.69, 0.46, 49.11], [-8.04, 2.25, 46.9], [-5.97, -0.02, 46.88], [-9.11, -0.63, 46.88], [-5.01, 2.76, 46.88], [-7.37, -1.24, 44.57], [-3.34, 2.25, 44.57], [-6.36, 1.67, 44.57], [-4.35, -0.66, 44.57], [-4.68, 1.09, 42.26], [-8.76, -2.43, 42.27], [-5.66, -1.82, 42.27], [-7.71, 0.57, 42.27], [-8.04, 2.26, 39.88], [-6.05, -0.1, 40.02], [-2.84, 0.42, 40.02], [-5.04, 2.91, 40.03]], "relaxed_positions_A": [[-6.03, -3.48, 6.72], [-6.03, -1.16, 7.99], [-6.04, -1.16, 10.78], [-6.04, -3.49, 12.05], [-4.03, -2.32, 15.17], [-6.04, -3.49, 16.44], [-6.04, -3.49, 19.23], [-4.03, -2.32, 20.5], [-6.04, -3.49, 23.62], [-6.04, -1.16, 24.89], [-6.04, -1.16, 27.67], [-6.04, -3.49, 28.94], [-4.03, -2.32, 32.06], [-6.06, -3.51, 33.26], [-6.14, -3.57, 36.04], [-4.05, -2.15, 36.83], [-8.05, 0.01, 6.72], [-8.05, 2.33, 7.99], [-8.05, 2.32, 10.78], [-8.05, 0.0, 12.05], [-6.04, 1.16, 15.17], [-8.05, 0.0, 16.44], [-8.05, 0.0, 19.23], [-6.04, 1.16, 20.5], [-8.05, 0.0, 23.62], [-8.05, 2.32, 24.89], [-8.05, 2.32, 27.67], [-8.05, 0.0, 28.94], [-6.04, 1.16, 32.06], [-8.05, 0.0, 33.52], [-7.66, 0.38, 36.46], [-4.86, 0.88, 38.96], [-4.02, 0.01, 6.72], [-4.02, 2.33, 7.99], [-4.03, 2.32, 10.78], [-4.03, 0.0, 12.05], [-2.01, 1.16, 15.17], [-4.03, 0.0, 16.44], [-4.03, 0.0, 19.23], [-2.01, 1.16, 20.5], [-4.03, 0.0, 23.62], [-4.03, 2.32, 24.89], [-4.03, 2.32, 27.67], [-4.03, 0.0, 28.94], [-2.01, 1.16, 32.06], [-4.05, 0.03, 33.37], [-4.17, 0.64, 36.16], [-1.75, 1.26, 37.38], [-6.03, 3.49, 6.72], [-6.03, 5.82, 7.99], [-6.04, 5.81, 10.78], [-6.04, 3.49, 12.05], [-4.03, 4.65, 15.17], [-6.04, 3.49, 16.44], [-6.04, 3.49, 19.23], [-4.03, 4.65, 20.5], [-6.04, 3.49, 23.62], [-6.04, 5.81, 24.89], [-6.04, 5.81, 27.67], [-6.04, 3.49, 28.94], [-4.03, 4.65, 32.06], [-6.05, 3.48, 33.42], [-5.91, 3.0, 36.24], [-3.97, 4.69, 37.47], [-8.05, -6.97, 6.72], [-8.05, -4.64, 7.99], [-8.05, -4.65, 10.78], [0.0, 0.0, 12.05], [-8.05, 4.65, 15.17], [0.0, 0.0, 16.44], [0.0, 0.0, 19.23], [-8.05, 4.65, 20.5], [0.0, 0.0, 23.62], [-8.05, -4.65, 24.89], [-8.05, -4.65, 27.67], [0.0, 0.0, 28.94], [-8.05, 4.65, 32.06], [0.01, -0.01, 33.28], [-9.89, 3.44, 36.09], [-7.85, 4.61, 37.51], [-2.01, 3.49, 6.72], [-2.01, 5.82, 7.99], [-2.01, 5.81, 10.78], [-2.01, 3.49, 12.05], [-8.05, -2.32, 15.17], [-2.01, 3.49, 16.44], [-2.01, 3.49, 19.23], [-8.05, -2.32, 20.5], [-2.01, 3.49, 23.62], [-2.01, 5.81, 24.89], [-2.01, 5.81, 27.67], [-2.01, 3.49, 28.94], [-8.05, -2.32, 32.06], [-2.01, 3.5, 33.25], [-1.89, 3.62, 36.03], [-7.97, -2.27, 37.5], [-4.02, 6.98, 6.72], [-2.01, -1.16, 7.99], [-2.01, -1.16, 10.78], [-4.03, 6.97, 12.05], [-2.01, 8.14, 15.17], [-4.03, 6.97, 16.44], [-4.03, 6.97, 19.23], [-2.01, 8.14, 20.5], [-4.03, 6.97, 23.62], [-2.01, -1.16, 24.89], [-2.01, -1.16, 27.67], [-4.03, 6.97, 28.94], [-2.01, 8.14, 32.06], [-4.0, 6.97, 33.24], [-3.95, 6.92, 36.01], [-2.17, 8.17, 37.56], [-6.78, -4.76, 49.18], [-2.71, -1.24, 49.02], [-9.85, 2.81, 49.02], [-1.73, 1.58, 49.01], [-2.08, 3.37, 46.8], [-8.06, -5.88, 46.79], [-3.15, 0.48, 46.79], [-7.1, -3.09, 46.79], [-1.41, -0.12, 44.48], [-5.43, -3.61, 44.48], [-8.45, -4.19, 44.48], [-8.45, 3.94, 44.48], [-6.79, -4.8, 42.22], [-2.75, -1.31, 42.16], [-9.76, 2.78, 42.12], [-1.74, 1.71, 42.17], [-2.06, 3.38, 39.75], [-8.02, -5.97, 39.87], [-7.09, 5.18, 39.89], [-7.15, -3.09, 39.89], [-2.75, 6.86, 49.18], [-6.73, 3.4, 49.02], [-3.81, 3.97, 49.02], [-5.76, 6.23, 49.01], [-4.09, -2.44, 46.8], [-4.04, 5.74, 46.79], [-7.18, 5.13, 46.79], [-3.07, 8.53, 46.79], [-5.43, 4.53, 44.48], [-9.46, 1.04, 44.48], [-4.43, 7.43, 44.48], [-2.41, 5.11, 44.48], [-2.77, 6.84, 42.23], [-6.82, 3.34, 42.14], [-3.7, 3.93, 42.15], [-5.79, 6.28, 42.15], [-4.08, -2.41, 39.81], [-4.2, 5.72, 39.89], [-9.27, -0.73, 39.9], [-3.05, 8.58, 39.91], [-4.76, 1.05, 49.18], [-8.75, -2.41, 49.02], [-5.82, -1.84, 49.02], [-7.77, 0.42, 49.01], [-8.12, 2.21, 46.8], [-6.05, -0.07, 46.79], [-9.19, -0.68, 46.79], [-5.08, 2.72, 46.79], [-7.45, -1.28, 44.48], [-3.42, 2.2, 44.48], [-6.44, 1.62, 44.48], [-4.43, -0.7, 44.48], [-4.77, 1.03, 42.1], [-8.79, -2.43, 42.13], [-5.72, -1.94, 42.19], [-7.85, 0.57, 42.18], [-8.02, 2.16, 39.69], [-6.57, -0.48, 39.98], [-2.61, 0.34, 39.9], [-5.18, 3.18, 39.85]], "largest_force_eV_per_A": 0.043}, "notes_on_the_results": {"warnings": ["The joined cell has rearranged, moving an atom of Se in InSe by 2.0 Å, and another search could end elsewhere.", "The crystals have begun to react or mix, and the values include that. These atoms have lost at least half of their shortest bonds to their own crystal, and are bonded to the other: 1 Se of InSe (from In to Pd)."]}, "run_times": ["structure search with the learned potential PET-MAD and D3 (172 atoms): 157 s on 16 vCPUs (AMD EPYC).", "r²SCAN+rVV10 potentials and edges of a bulk crystal in our DFT code (8 atoms): 7 s on 16 vCPUs (AMD EPYC).", "HSE06 band edges of a bulk crystal in our DFT code (8 atoms): 10 s on 16 vCPUs (AMD EPYC).", "r²SCAN+rVV10 relaxation of a slab in our DFT code, 3 runs (60 to 172 atoms): 134 to 1,579 s each on 16 vCPUs (AMD EPYC, Intel Xeon).", "r²SCAN+rVV10 single point of a slab in our DFT code (172 atoms): 576 s on 60 vCPUs (Intel Xeon).", "r²SCAN+rVV10 single point of a slab in our DFT code, 2 runs (60 to 112 atoms): 104 to 424 s each on 16 vCPUs (Intel Xeon)."]}